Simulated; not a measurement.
{"property": "energy of slip along a plane", "host": "Ti", "host_structure": "hcp", "slip": "slip by 1/3[-1 2 -1 0] on (1 0 -1 0)", "condition": "−2% of biaxial strain", "series": ["The slip by 1/3[-1 2 -1 0] on (1 0 -1 0) in hcp Ti, by biaxial strain"], "definition": "It's the generalised stacking-fault energy: the excess over the perfect crystal, for each unit of area, as the crystal above a plane slips on that below. Its highest value is the unstable fault energy, and isn't a dislocation's Peierls barrier. On the straight path the atoms and the cell relax only along the normal. Its second half mirrors its first. No atom relaxes along the vector, and the plane keeps its smallest cell, so a lower route may exist. The strain lies in the fault's plane, and the crystal is free along the normal.", "method": "r²SCAN, with plane waves and PAW, in a leaning periodic cell of 16 atoms with no vacuum, and one slip plane in its 21 Å. The learned potential PET-MAD mapped 121 shifts, up to 1.0 Å to either side of the straight path, in the unstrained neutral crystal. It found no route over 4% lower, and r²SCAN's top fell by under 2% when it was shaken and freed sideways. The plane waves faded out smoothly about a cutoff of 360 eV, with Gaussian smearing of 0.2 eV, and energies are taken to zero width. It was relaxed on 16×10×3 k-points, and its energy is on 30×19×4. The DFT code's search for lower electronic states ran on each final structure, and included magnetic ones. PBEsol, RPBE and LDA repeated the highest points as single points on r²SCAN's structures, at 330, 330 and 330 eV. The structures were scaled by 0.989 for PBEsol, 1.011 for RPBE and 0.976 for LDA, which brings the pure host to that functional's own volume. There is no spin–orbit coupling, and no vibration or temperature. Neighbours are listed out to 3.51 Å, or to 1.22 times the nearest one's distance if that is more.", "known_errors": "The energy of slip hasn't been checked against measurements. Cells half as long again moved six curves' tops by 0.3% on average. A search on a wider grid, with about four times the points, found no lower unbroken path for any of 20 curves drawn at random. The effect of strain or of carriers hasn't been checked against measurements.", "doubts": ["Some of these results are doubtful; see the notes after them."], "geometry_r2SCAN": {"vector_in_the_printed_cells_ang": [-2.877, 0.0, 0.0], "its_length_ang": 2.877, "gap_between_the_atomic_planes_ang": 1.647}, "straight_path": {"highest_energy_mJ_per_m2": {"r2SCAN": 199, "PBEsol": 157, "RPBE": 185, "LDA": 121}, "agreement": "The methods agree on the sign. They span 78, or 47% of their mean size.", "its_share_of_the_vector": 0.3, "steepest_slope_r2SCAN_GPa": 3.99, "curve_r2SCAN": {"share_of_the_vector": [0.1, 0.2, 0.3, 0.4, 0.5], "energy_mJ_per_m2": [58.1, 138, 199, 111, 42.6], "restoring_stress_GPa": [2.91, 2.91, -0.38, -3.55, 0.0], "expansion_along_the_normal_ang": [0.02, 0.06, 0.14, 0.24, 0.22], "largest_moment_muB": [0.0, 0.0, 0.32, 0.52, 0.46], "shortest_distance_across_the_plane_ang": ["Ti–Ti 2.83", "Ti–Ti 2.81", "Ti–Ti 2.77", "Ti–Ti 2.73", "Ti–Ti 2.70"]}, "at_the_highest_point_r2SCAN": {"on_the_coarser_mesh_mJ_per_m2": 200, "nearest_inequivalent_atoms": [{"element": "Ti", "height_ang": -4.46, "neighbours_ang": "2 Ti at 2.783, 4 Ti at 2.870, 2 Ti at 2.877, 2 Ti at 2.946, 2 Ti at 2.952", "moment_muB": -0.12}, {"element": "Ti", "height_ang": -3.46, "neighbours_ang": "2 Ti at 2.763, 4 Ti at 2.870, 2 Ti at 2.877, 2 Ti at 2.976, 2 Ti at 3.012", "moment_muB": 0.05}, {"element": "Ti", "height_ang": -1.89, "neighbours_ang": "3 Ti at 2.764, 2 Ti at 2.877, 4 Ti at 2.897, 2 Ti at 2.946", "moment_muB": 0.32}, {"element": "Ti", "height_ang": -0.82, "neighbours_ang": "1 Ti at 2.766, 2 Ti at 2.877, 4 Ti at 2.897, 2 Ti at 2.927, 2 Ti at 3.012, 2 Ti at 3.447", "moment_muB": -0.31}], "cell_ang": [[2.877, 0.0, 0.0], [0.0, 4.546, 0.0], [-0.863, 0.0, 20.908]], "atoms_ang": ["Ti 0.000 3.410 0.748", "Ti 1.439 1.137 1.711", "Ti 1.439 3.410 3.342", "Ti 0.000 1.137 4.315", "Ti 0.000 3.410 5.920", "Ti 1.439 1.137 6.920", "Ti 1.439 3.410 8.491", "Ti 0.000 1.137 9.566", "Ti 2.014 3.410 11.197", "Ti 0.575 1.137 12.272", "Ti 0.575 3.410 13.843", "Ti 2.014 1.137 14.843", "Ti 2.014 3.410 16.448", "Ti 0.575 1.137 17.421", "Ti 0.575 3.410 19.053", "Ti 2.014 1.137 20.015"]}}, "perfect_crystal_r2SCAN": {"space_group": "P6_3/mmc (194)", "unstrained_cell_to_which_the_indices_refer": {"a_ang": 2.936, "b_ang": 2.936, "c_ang": 4.639, "alpha": 90.0, "beta": 90.0, "gamma": 120.0}, "bulk_modulus_at_fixed_shape_and_sites_GPa": 117, "stress_xx_yy_zz_GPa_tension_positive": [-3.3, -3.8, 0.0], "atoms": [{"element": "Ti", "neighbours_ang": "2 Ti at 2.807, 4 Ti at 2.852, 2 Ti at 2.877, 4 Ti at 2.967"}]}, "notes_on_the_results": {"doubts": ["r²SCAN gave atoms moments of up to 0.52 μB, though the host isn't a magnet. It tends to overstate metals' magnetism.", "The straight path has a cusp or a jump between two of its points, so its true top may lie between them."]}, "run_times": ["r²SCAN relaxation of the perfect crystal, in the DFT code (2 atoms): 17 s on 8 vCPUs (AMD EPYC).", "a search of paths of slip on the learned potential PET-MAD (10 atoms): 23 s on 16 vCPUs (AMD EPYC).", "r²SCAN single points of the perfect crystal, in the DFT code (16 atoms): 389 s on 8 vCPUs (Intel Xeon).", "r²SCAN relaxations and single points along a slip, in the DFT code (16 atoms): 3,889 s on 16 vCPUs (AMD EPYC).", "r²SCAN relaxations and single points along a slip, in the DFT code, in which at least one calculation stopped for want of memory (16 atoms): 3,706 s on 16 vCPUs (Intel Xeon).", "PBEsol search for the perfect crystal's volume, in the DFT code (2 atoms): 5 s on 8 vCPUs (AMD EPYC).", "PBEsol single points on r²SCAN's structures, in the DFT code (16 atoms): 266 s on 16 vCPUs (Intel Xeon 6975P-C).", "RPBE search for the perfect crystal's volume, in the DFT code (2 atoms): 7 s on 8 vCPUs (AMD EPYC).", "RPBE single points on r²SCAN's structures, in the DFT code (16 atoms): 296 s on 16 vCPUs (Intel Xeon 6975P-C).", "LDA search for the perfect crystal's volume, in the DFT code (2 atoms): 5 s on 8 vCPUs (AMD EPYC).", "LDA single points on r²SCAN's structures, in the DFT code (16 atoms): 129 s on 16 vCPUs (AMD EPYC)."]}